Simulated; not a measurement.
{"series": "Covers on the 1.71 nm (0001) film of Ru (hcp)", "what_changes": "the element on its upper face, at 7.9 atoms per nm²", "about": "These values are gathered from the members' own records, and the series may have further members that aren't given here. A pair of members is compared in the methods that have both. The methods disagree on it if two put it in opposite orders, each by more than any stated margin, and it's otherwise too close to tell if one is within that margin. Signs are counted likewise. A percentage is null where the mean size is within the margin. Agreement between methods doesn't show that they're right.", "quantities": [{"quantity": "the change in the ballistic conductance along [11-20], in % of the bare film's", "methods_and_checks": ["Plane-wave DFT in VASP, for perfect, free-standing cuts through the crystal, relaxed in r²SCAN, and scaled to each other method's lattice. The cover has one atom in every 2 repeats of the bare film, or 7.9 per nm². It's perfectly ordered, so it changes the bands but scatters nothing. Its atoms lie 2.7 Å apart, in rows that are 4.7 Å apart and run at 60° to [11-20] and 30° to [1-100]. Sizes are nominal. The ballistic conductance counts the open channels at 300 K, and isn't a resistivity. It hasn't been checked against measurements."], "members": [{"member": "F", "r²SCAN": -14.0, "PBEsol": -15.0, "RPBE": -14.0}, {"member": "H", "r²SCAN": -9.0, "PBEsol": -9.0, "RPBE": -9.0}, {"member": "N", "r²SCAN": -23.0, "PBEsol": -23.0, "RPBE": -23.0}, {"member": "O", "r²SCAN": -20.0, "PBEsol": -20.0, "RPBE": -20.0}], "agreement": {"margin": 3.0, "all methods": {"on_each_member's_sign": {"agree": 4, "disagree": 0}, "on_each_pair's_order": {"agree": 5, "disagree": 0, "too_close_to_tell": 1}}, "PBEsol against r²SCAN": {"on_each_member's_sign": {"agree": 4, "disagree": 0}, "on_each_pair's_order": {"agree": 5, "disagree": 0, "too_close_to_tell": 1}, "mean_difference": -0.25, "mean_absolute_difference_as_percent_of_the_mean_size": 1.5, "mean_absolute_difference_in_changes_between_members_as_percent_of_their_mean_size": 6.2}, "RPBE against r²SCAN": {"on_each_member's_sign": {"agree": 4, "disagree": 0}, "on_each_pair's_order": {"agree": 5, "disagree": 0, "too_close_to_tell": 1}, "mean_difference": 0.0, "mean_absolute_difference_as_percent_of_the_mean_size": 0.0, "mean_absolute_difference_in_changes_between_members_as_percent_of_their_mean_size": 0.0}}}, {"quantity": "the change in the ballistic conductance along [1-100], in % of the bare film's", "methods_and_checks": ["Plane-wave DFT in VASP, for perfect, free-standing cuts through the crystal, relaxed in r²SCAN, and scaled to each other method's lattice. The cover has one atom in every 2 repeats of the bare film, or 7.9 per nm². It's perfectly ordered, so it changes the bands but scatters nothing. Its atoms lie 2.7 Å apart, in rows that are 4.7 Å apart and run at 60° to [11-20] and 30° to [1-100]. Sizes are nominal. The ballistic conductance counts the open channels at 300 K, and isn't a resistivity. It hasn't been checked against measurements."], "members": [{"member": "F", "r²SCAN": -8.0, "PBEsol": -8.0, "RPBE": -8.0}, {"member": "H", "r²SCAN": -5.0, "PBEsol": -5.0, "RPBE": -5.0}, {"member": "N", "r²SCAN": -14.0, "PBEsol": -14.0, "RPBE": -13.0}, {"member": "O", "r²SCAN": -14.0, "PBEsol": -14.0, "RPBE": -14.0}], "agreement": {"margin": 3.0, "all methods": {"on_each_member's_sign": {"agree": 4, "disagree": 0}, "on_each_pair's_order": {"agree": 4, "disagree": 0, "too_close_to_tell": 2}}, "PBEsol against r²SCAN": {"on_each_member's_sign": {"agree": 4, "disagree": 0}, "on_each_pair's_order": {"agree": 4, "disagree": 0, "too_close_to_tell": 2}, "mean_difference": 0.0, "mean_absolute_difference_as_percent_of_the_mean_size": 0.0, "mean_absolute_difference_in_changes_between_members_as_percent_of_their_mean_size": 0.0}, "RPBE against r²SCAN": {"on_each_member's_sign": {"agree": 4, "disagree": 0}, "on_each_pair's_order": {"agree": 4, "disagree": 0, "too_close_to_tell": 2}, "mean_difference": 0.25, "mean_absolute_difference_as_percent_of_the_mean_size": 2.4, "mean_absolute_difference_in_changes_between_members_as_percent_of_their_mean_size": 9.1}}}]}